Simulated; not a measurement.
{"material": "I-42m Cu₂ZnGeSe₄(101) on P6₃/mmc WS₂(0001)", "family": "junctions of semiconductors and insulators", "design": {"substrate": "WS2", "film": "Cu2ZnGeSe4", "fit": 1}, "method": "One abrupt interface between two stoichiometric slabs in vacuum, at 0 K, with the film strained to the substrate. Indices are on the axes of each space group's standard setting. Each crystal was relaxed beforehand in r²SCAN+rVV10 in VASP. The learned potential PET-MAD ranked its faces and endings, and with D3 chose the arrangement, and but for magnetic metals and some other magnets set the film's thinning and inner displacements and each slab's far face, which DFT holds as they are. r²SCAN+rVV10 in our DFT code (PAW, 480 eV, dipole correction) relaxed up to 6 Å on each side of the interface, and the same atoms of each slab alone, for up to three pairs of endings. The values are those of the pair with the highest work of separation less the cost of its two cuts, which is the potential's less what the bare slabs gain in DFT. Band edges are those of the unstrained bulk crystals in HSE06, plus any spin–orbit shift from r²SCAN in VASP, lined up by the atoms' potentials in each slab's middle, and followed to the interface along any field there.", "check_against_measurements": {"summary": "The valence offsets were compared with published measurements on 103 pairs, whatever face was measured, and the conduction offsets on 40, many of them derived from measured gaps. They were 0.91 and 0.93 eV off (root mean square). Half of the valence offsets were within 0.38 eV, but 19 missed by over 1 eV, and the worst by 3.9 eV. Sorted afterwards, those with a face that is said to be made neutral by a partly filled plane, or with a warning of a field, did no better than predicting no change, and those with a gap of over 6 eV were about 1.2 eV off. The work and the dipole are unchecked. About a fifth of the library was added after this comparison: most of its magnets, ordered alloys and semimetals, every crystal of over 24 atoms, and those with Pr, Nd or a noble gas.", "properties": {"valence offset": {"bar": "missed, with a mean error in a change of 0.92 eV, against a bar of 0.35 and 1.76 for predicting no change", "least_change_taken_as_resolved": "0.95 eV"}, "conduction offset": {"bar": "missed, with a mean error in a change of 0.70 eV, against a bar of 0.35 and 1.42 for predicting no change", "least_change_taken_as_resolved": "0.95 eV"}}}, "known_limit": "Our DFT code often warns that a k-mesh, which is shifted off Γ, lacks the crystal's symmetry. For 107 bulk crystals with that warning, the HSE06 gaps were within 0.1 eV of VASP's. Its effect on the slabs is untested.", "warnings": ["Nothing tests how far the two crystals would react in time, or whether this interface could be grown. Other faces, endings or oxygen contents can give very different values."], "substrate": {"formula": "WS2", "space_group": "P6_3/mmc", "lattice_lengths_A": [3.167, 3.167, 12.419], "face": "(0001)", "cells_in_the_ending": 1, "outer_planes_before_relaxing": "S, W at 1.6 Å", "on_the_relaxed_bare_face": "each element's outermost atom lies at a depth of 0.0 Å for S and 1.6 Å for W", "hse06_gap_eV": 1.5, "r2scan_rvv10_gap_without_spin_orbit_coupling_eV": 1.11, "spin_orbit_coupling_included": true, "bare_ionisation_energy_eV": 5.46, "bare_electron_affinity_eV": 3.95}, "film": {"formula": "Cu2ZnGeSe4", "space_group": "I-42m", "lattice_lengths_A": [5.562, 5.562, 11.136], "face": "(101)", "cells_in_the_ending": 1, "outer_planes_before_relaxing": "Se, Ge at 0.6 Å, Se at 1.2 Å, Cu at 1.8 Å", "on_the_relaxed_bare_face": "each element's outermost atom lies at a depth of 0.0 Å for Se, 1.1 Å for Ge, 1.7 Å for Cu and 3.0 Å for Zn", "note": "The lattice lengths are the unstrained crystal's, and the bare levels the strained film's.", "hse06_gap_eV": 0.8, "r2scan_rvv10_gap_without_spin_orbit_coupling_eV": 0.11, "spin_orbit_coupling_included": true, "bare_ionisation_energy_eV": 5.71, "bare_electron_affinity_eV": 4.91}, "fit": "2 cells of Cu₂ZnGeSe₄(101) on 8 of WS₂(0001), with [010] along [1-100], in 69.5 Å² and 176 atoms; the film is strained by +1.8% and −1.4% in the plane and +0.1% along its normal", "values": {"valence_offset_eV": -0.28, "conduction_offset_eV": -0.99, "work_of_separation_J_per_m2": 0.24, "shortest_distance_across_A": 3.32, "interface_dipole_eV": -0.03, "alignment": "staggered (type II), with the lower conduction edge in Cu₂ZnGeSe₄ and the higher valence edge in WS₂"}, "standard_errors": {}, "definitions": {"valence_offset_eV": "The film's valence edge less the substrate's.", "conduction_offset_eV": "The film's conduction edge less the substrate's.", "work_of_separation_J_per_m2": "The energy to part the interface into two relaxed slabs, with the film still strained.", "shortest_distance_across_A": "The shortest distance between an atom of the substrate and one of the film.", "interface_dipole_eV": "How far joining raises the film's levels against the substrate's, from where a common vacuum level puts them."}, "search": ["the learned potential PET-MAD, with D3's dispersion, relaxed 32 placings of 2 pairs of endings, and has a work of separation of 0.26 J/m² for this one", "WS₂ ends, before relaxing and in one cell of its face, in S, W at 1.6 Å", "Cu₂ZnGeSe₄ ends, before relaxing and in one cell of its face, in Se, Ge at 0.6 Å, Se at 1.2 Å, Cu at 1.8 Å"], "other_endings": ["in the same DFT with Cu₂ZnGeSe₄ ending in Cu, Se at 0.6 Å, Zn at 1.2 Å, Se at 1.9 Å, which ranks 0.06 J/m² behind: valence offset +0.26 eV, conduction offset −0.45 eV, dipole +0.52 eV and work of separation 0.18 J/m², with a bare ionisation energy of 5.72 eV for Cu₂ZnGeSe₄ and Cu–S nearest across (its joined cell's furthest atom, of Zn, moved 0.70 Å)"], "bonding": "shortest distance across 3.32 Å (Se–S, the film's atom first); contacts within 1.17 times their covalent radii and 0.7 Å of both atoms' shortest: none", "structure": {"cell_A": [[0.0, 5.486, 0.0], [-12.67, 0.0, 0.0], [0.0, 0.0, 64.0]], "symbols": "S W S S W S S W S S W S S W S S W S S W S S W S S W S S W S S W S S W S S W S S W S S W S S W S S W S S W S S W S S W S S W S S W S S W S S W S S W S S W S S W S S W S S W S S W S S W S S W S Cu Se Zn Se Cu Se Ge Se Cu Se Zn Se Cu Se Ge Se Cu Se Zn Se Cu Se Ge Se Cu Se Zn Se Cu Se Ge Se Cu Se Zn Se Cu Se Ge Se Cu Se Zn Se Cu Se Ge Se Cu Se Zn Se Cu Se Ge Se Cu Se Zn Se Cu Se Ge Se Cu Se Zn Se Cu Se Ge Se Cu Se Zn Se Cu Se Ge Se", "substrate_atoms": 96, "positions_from_the_learned_potential_A": [[-7.92, 0.91, 7.68], [-9.5, 1.83, 9.25], [-7.92, 0.91, 10.81], [-9.5, 1.83, 13.86], [-7.92, 0.91, 15.42], [-9.5, 1.83, 16.98], [-7.92, 0.91, 20.07], [-9.5, 1.83, 21.63], [-7.92, 0.91, 23.19], [-9.49, 1.82, 26.25], [-7.91, 0.91, 27.81], [-9.49, 1.82, 29.38], [-9.5, 3.66, 7.68], [-11.09, 4.57, 9.25], [-9.5, 3.66, 10.81], [-11.09, 4.57, 13.86], [-9.5, 3.66, 15.42], [-11.09, 4.57, 16.98], [-9.5, 3.66, 20.07], [-11.09, 4.57, 21.63], [-9.5, 3.66, 23.19], [-11.08, 4.56, 26.24], [-9.5, 3.65, 27.81], [-11.08, 4.56, 29.37], [-4.75, 0.91, 7.68], [-6.34, 1.83, 9.25], [-4.75, 0.91, 10.81], [-6.33, 1.83, 13.86], [-4.75, 0.91, 15.42], [-6.33, 1.83, 16.98], [-4.75, 0.91, 20.07], [-6.33, 1.83, 21.63], [-4.75, 0.91, 23.19], [-6.32, 1.82, 26.25], [-4.74, 0.91, 27.82], [-6.32, 1.84, 29.37], [-6.33, 3.66, 7.68], [-7.92, 4.57, 9.25], [-6.33, 3.66, 10.81], [-7.92, 4.57, 13.86], [-6.33, 3.66, 15.42], [-7.92, 4.57, 16.98], [-6.33, 3.66, 20.07], [-7.92, 4.57, 21.63], [-6.33, 3.66, 23.19], [-7.91, 4.57, 26.24], [-6.33, 3.66, 27.81], [-7.92, 4.56, 29.37], [-1.58, 0.91, 7.68], [-3.17, 1.83, 9.25], [-1.58, 0.91, 10.81], [-3.17, 1.83, 13.86], [-1.58, 0.91, 15.42], [-3.17, 1.83, 16.98], [-1.58, 0.91, 20.07], [-3.17, 1.83, 21.63], [-1.58, 0.91, 23.19], [-3.16, 1.83, 26.25], [-1.58, 0.91, 27.81], [-3.15, 1.83, 29.38], [-3.17, 3.66, 7.68], [-4.75, 4.57, 9.25], [-3.17, 3.66, 10.81], [-4.75, 4.57, 13.86], [-3.17, 3.66, 15.42], [-4.75, 4.57, 16.98], [-3.17, 3.66, 20.07], [-4.75, 4.57, 21.63], [-3.17, 3.66, 23.19], [-4.74, 4.57, 26.25], [-3.16, 3.65, 27.81], [-4.74, 4.57, 29.38], [-11.08, 0.91, 7.68], [-0.0, 1.83, 9.25], [-11.09, 0.91, 10.81], [-12.67, 1.83, 13.86], [-11.09, 0.91, 15.42], [-12.67, 1.83, 16.98], [-11.09, 0.91, 20.07], [-12.67, 1.83, 21.63], [-11.09, 0.91, 23.19], [-12.66, 1.82, 26.24], [-11.07, 0.9, 27.8], [-12.65, 1.81, 29.36], [-12.67, 3.66, 7.68], [-1.58, 4.57, 9.25], [-12.67, 3.66, 10.81], [-1.58, 4.57, 13.86], [-0.0, 3.66, 15.42], [-1.58, 4.57, 16.98], [-0.0, 3.66, 20.07], [-1.58, 4.57, 21.63], [-0.0, 3.66, 23.19], [-1.58, 4.57, 26.25], [-12.66, 3.65, 27.81], [-1.57, 4.57, 29.37], [-4.35, 1.35, 55.49], [-2.82, 5.44, 56.32], [-7.76, 3.86, 54.86], [-5.47, 3.01, 54.45], [-3.53, 4.63, 54.17], [-1.77, 3.03, 53.36], [-6.13, 1.53, 52.69], [-4.23, 0.19, 52.12], [-2.36, 1.59, 51.55], [-6.9, 2.89, 50.86], [-4.95, 4.27, 50.23], [-3.0, 2.88, 49.61], [-7.48, 1.52, 49.0], [-5.61, 0.2, 48.32], [-3.68, 1.53, 47.74], [-1.77, 0.18, 47.17], [-6.23, 4.26, 46.5], [-4.37, 2.89, 45.88], [-2.42, 4.27, 45.25], [-6.81, 0.14, 44.63], [-4.96, 1.52, 44.02], [-3.08, 0.2, 43.34], [-7.49, 4.28, 42.76], [-5.57, 2.92, 42.19], [-3.7, 4.26, 41.52], [-1.84, 2.89, 40.9], [-6.23, 1.53, 40.26], [-4.28, 0.14, 39.65], [-2.43, 1.52, 39.04], [-6.89, 2.94, 38.35], [-4.96, 4.28, 37.78], [-3.07, 2.92, 37.18], [-7.54, 1.53, 36.52], [-5.7, 0.1, 35.91], [-3.84, 1.55, 35.25], [-1.79, 0.26, 34.7], [-6.11, 4.19, 34.01], [-4.33, 2.82, 33.18], [-2.26, 3.9, 33.35], [-6.71, 0.37, 32.36], [-10.68, 4.1, 55.49], [-9.16, 2.7, 56.32], [-1.43, 1.12, 54.86], [-11.8, 0.27, 54.45], [-9.86, 1.88, 54.17], [-8.1, 0.29, 53.36], [-12.47, 4.27, 52.69], [-10.56, 2.93, 52.12], [-8.7, 4.33, 51.55], [-0.56, 0.15, 50.86], [-11.28, 1.53, 50.23], [-9.34, 0.14, 49.61], [-1.15, 4.27, 49.0], [-11.95, 2.94, 48.32], [-10.02, 4.28, 47.74], [-8.1, 2.92, 47.17], [-12.57, 1.52, 46.5], [-10.7, 0.15, 45.88], [-8.75, 1.53, 45.25], [-0.47, 2.88, 44.63], [-11.29, 4.27, 44.02], [-9.42, 2.94, 43.34], [-1.15, 1.53, 42.76], [-11.91, 0.18, 42.19], [-10.04, 1.52, 41.52], [-8.17, 0.15, 40.9], [-12.56, 4.27, 40.26], [-10.61, 2.88, 39.65], [-8.76, 4.27, 39.04], [-0.55, 0.2, 38.35], [-11.3, 1.53, 37.78], [-9.41, 0.17, 37.18], [-1.2, 4.27, 36.51], [-12.03, 2.84, 35.91], [-10.18, 4.29, 35.24], [-8.13, 2.99, 34.7], [-12.42, 1.45, 33.98], [-10.65, 0.07, 33.16], [-8.57, 1.16, 33.31], [-0.43, 3.11, 32.35]], "relaxed_positions_A": [[-7.92, 0.91, 7.68], [-9.5, 1.83, 9.25], [-7.92, 0.91, 10.81], [-9.5, 1.83, 13.86], [-7.92, 0.91, 15.42], [-9.5, 1.83, 16.98], [-7.92, 0.91, 20.07], [-9.5, 1.83, 21.63], [-7.92, 0.91, 23.19], [-9.49, 1.82, 26.26], [-7.91, 0.91, 27.83], [-9.49, 1.82, 29.39], [-9.5, 3.66, 7.68], [-11.09, 4.57, 9.25], [-9.5, 3.66, 10.81], [-11.09, 4.57, 13.86], [-9.5, 3.66, 15.42], [-11.09, 4.57, 16.98], [-9.5, 3.66, 20.07], [-11.09, 4.57, 21.63], [-9.5, 3.66, 23.19], [-11.08, 4.56, 26.26], [-9.49, 3.65, 27.82], [-11.08, 4.56, 29.39], [-4.75, 0.91, 7.68], [-6.34, 1.83, 9.25], [-4.75, 0.91, 10.81], [-6.33, 1.83, 13.86], [-4.75, 0.91, 15.42], [-6.33, 1.83, 16.98], [-4.75, 0.91, 20.07], [-6.33, 1.83, 21.63], [-4.75, 0.91, 23.19], [-6.32, 1.83, 26.26], [-4.74, 0.91, 27.83], [-6.32, 1.84, 29.38], [-6.33, 3.66, 7.68], [-7.92, 4.57, 9.25], [-6.33, 3.66, 10.81], [-7.92, 4.57, 13.86], [-6.33, 3.66, 15.42], [-7.92, 4.57, 16.98], [-6.33, 3.66, 20.07], [-7.92, 4.57, 21.63], [-6.33, 3.66, 23.19], [-7.91, 4.57, 26.26], [-6.33, 3.66, 27.82], [-7.92, 4.56, 29.38], [-1.58, 0.91, 7.68], [-3.17, 1.83, 9.25], [-1.58, 0.91, 10.81], [-3.17, 1.83, 13.86], [-1.58, 0.91, 15.42], [-3.17, 1.83, 16.98], [-1.58, 0.91, 20.07], [-3.17, 1.83, 21.63], [-1.58, 0.91, 23.19], [-3.16, 1.83, 26.26], [-1.57, 0.91, 27.82], [-3.15, 1.82, 29.4], [-3.17, 3.66, 7.68], [-4.75, 4.57, 9.25], [-3.17, 3.66, 10.81], [-4.75, 4.57, 13.86], [-3.17, 3.66, 15.42], [-4.75, 4.57, 16.98], [-3.17, 3.66, 20.07], [-4.75, 4.57, 21.63], [-3.17, 3.66, 23.19], [-4.74, 4.57, 26.27], [-3.16, 3.65, 27.83], [-4.74, 4.57, 29.4], [-11.08, 0.91, 7.68], [-0.0, 1.83, 9.25], [-11.09, 0.91, 10.81], [-12.67, 1.83, 13.86], [-11.09, 0.91, 15.42], [-12.67, 1.83, 16.98], [-11.09, 0.91, 20.07], [-12.67, 1.83, 21.63], [-11.09, 0.91, 23.19], [-12.66, 1.82, 26.26], [-11.07, 0.9, 27.82], [-12.65, 1.81, 29.37], [-12.67, 3.66, 7.68], [-1.58, 4.57, 9.25], [-12.67, 3.66, 10.81], [-1.58, 4.57, 13.86], [0.0, 3.66, 15.42], [-1.58, 4.57, 16.98], [0.0, 3.66, 20.07], [-1.58, 4.57, 21.63], [0.0, 3.66, 23.19], [-1.58, 4.57, 26.26], [-12.66, 3.65, 27.83], [-1.58, 4.57, 29.39], [-4.37, 1.35, 55.49], [-2.85, 5.43, 56.32], [-7.79, 3.85, 54.86], [-5.5, 3.0, 54.45], [-3.55, 4.62, 54.18], [-1.8, 3.03, 53.37], [-6.16, 1.52, 52.69], [-4.26, 0.18, 52.12], [-2.39, 1.58, 51.56], [-6.92, 2.89, 50.87], [-4.97, 4.27, 50.23], [-3.03, 2.87, 49.62], [-7.51, 1.52, 49.0], [-5.64, 0.19, 48.32], [-3.71, 1.53, 47.75], [-1.8, 0.17, 47.17], [-6.26, 4.25, 46.51], [-4.39, 2.89, 45.88], [-2.45, 4.27, 45.25], [-6.83, 0.13, 44.64], [-4.98, 1.52, 44.02], [-3.11, 0.19, 43.34], [-7.52, 4.27, 42.76], [-5.6, 2.92, 42.19], [-3.73, 4.25, 41.53], [-1.86, 2.89, 40.9], [-6.25, 1.52, 40.27], [-4.3, 0.13, 39.65], [-2.45, 1.52, 39.04], [-6.91, 2.93, 38.36], [-4.99, 4.27, 37.78], [-3.09, 2.93, 37.2], [-7.55, 1.53, 36.51], [-5.71, 0.09, 35.91], [-3.86, 1.56, 35.28], [-1.78, 0.29, 34.73], [-6.12, 4.16, 33.99], [-4.32, 2.82, 33.2], [-2.24, 3.9, 33.41], [-6.68, 0.39, 32.41], [-10.71, 4.09, 55.49], [-9.18, 2.69, 56.32], [-1.45, 1.11, 54.86], [-11.83, 0.26, 54.45], [-9.89, 1.88, 54.18], [-8.13, 0.28, 53.37], [-12.49, 4.26, 52.69], [-10.59, 2.93, 52.12], [-8.72, 4.32, 51.56], [-0.59, 0.14, 50.87], [-11.31, 1.52, 50.23], [-9.36, 0.13, 49.62], [-1.18, 4.26, 49.0], [-11.97, 2.93, 48.32], [-10.04, 4.27, 47.75], [-8.13, 2.92, 47.17], [-12.59, 1.51, 46.51], [-10.73, 0.14, 45.88], [-8.78, 1.52, 45.25], [-0.5, 2.87, 44.64], [-11.32, 4.26, 44.02], [-9.44, 2.93, 43.34], [-1.18, 1.53, 42.76], [-11.94, 0.17, 42.19], [-10.06, 1.51, 41.53], [-8.2, 0.14, 40.9], [-12.59, 4.27, 40.27], [-10.64, 2.87, 39.65], [-8.79, 4.26, 39.04], [-0.58, 0.19, 38.36], [-11.32, 1.53, 37.78], [-9.43, 0.18, 37.19], [-1.21, 4.27, 36.5], [-12.04, 2.83, 35.91], [-10.19, 4.3, 35.27], [-8.13, 3.01, 34.72], [-12.43, 1.43, 33.97], [-10.65, 0.06, 33.19], [-8.56, 1.15, 33.36], [-0.4, 3.13, 32.39]], "largest_force_eV_per_A": 0.031}, "run_times": ["structure search with the learned potential PET-MAD and D3 (176 atoms): 301 s on 16 vCPUs (AMD EPYC).", "r²SCAN+rVV10 potentials and edges of a bulk crystal in our DFT code, 2 runs (6 to 8 atoms): 7 to 9 s each on 16 vCPUs (AMD EPYC, Intel Xeon).", "HSE06 band edges of a bulk crystal in our DFT code, 2 runs (6 to 8 atoms): 10 to 12 s each on 16 vCPUs (AMD EPYC).", "r²SCAN+rVV10 relaxation of a slab in our DFT code, 5 runs (80 to 176 atoms): 62 to 1,028 s each on 16 vCPUs (AMD EPYC).", "r²SCAN+rVV10 single point of a slab in our DFT code, 5 runs (80 to 176 atoms): 59 to 586 s each on 16 vCPUs (AMD EPYC)."]}